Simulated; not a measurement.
{"formula": "YIrC2", "space_group": "Amm2", "property": "plasma frequency and Fermi velocity", "method": {"name": "r²SCAN", "program": "The DFT code and BoltzTraP2 26.3.1", "known_error": "In our tests on 28 metals, its plasma frequencies missed the measured ones by 13% in the median and were mostly too high, most of all in the magnets Fe and FeSn, at 1.7 and 2.6 times the measured."}, "notes": ["BoltzTraP2 interpolated the bands from 1547 irreducible k-points. The sums over the Fermi surface are at 300 K, without spin–orbit coupling. The plasma frequency is Drude's, unscreened. All electrons are taken to have one mean free path λ, which isn't calculated. Correlations that make electrons heavier are left out."], "values": {"plasma_frequency_eV": 2.9, "rms_fermi_velocity_1e5_m_per_s": 4.27, "resistivity_times_mean_free_path_1e-16_ohm_m2": 26.9, "lowest_plasma_frequency_eV": 2.3, "highest_plasma_frequency_eV": 3.58, "resistivity_times_mean_free_path_along_best_axis_1e-16_ohm_m2": 18.0, "resistivity_times_mean_free_path_along_worst_axis_1e-16_ohm_m2": 41.2}, "structure": {"cell": {"a": 3.595, "b": 4.611, "c": 6.542}, "sites": [["Y", "2a", 0, 0, 0], ["Ir", "2b", 0.5, 0, 0.375], ["C", "4e", 0.5, 0.1479, 0.682]], "relaxed_in": "r²SCAN", "starting_structure": "a guess, made by putting other elements into another crystal's structure, and relaxing or resizing it with learned potentials"}, "ground_state": {"method": "r²SCAN", "program": "dft", "energy_above_hull_meV_per_atom": 96, "magnetic_order": "none"}, "notes_on_the_results": {"notes": ["The plasma frequency is 3.58 eV along a, 2.68 along c and 2.30 along b, with a root mean square of 2.90. On their own k-mesh, these sums have 0.24 states per eV and atom at the Fermi level.", "The resistivity times λ is 18.0 × 10⁻¹⁶ Ω m² along a, 31.3 along c and 41.2 along b, with a harmonic mean of 26.9."]}, "run_times": {"this_property": ["r²SCAN single point with band energies, 4 runs (4 atoms, 768 k-points): from 9 s (bands at 320 k-points) to 28 s (bands at 565 k-points) on 4 vCPUs, summing to 68 s.", "r²SCAN single point with band energies (4 atoms, 768 k-points, bands at 1,547 k-points): 11 s on 16 vCPUs (Intel Xeon).", "BoltzTraP2, band interpolation and Boltzmann transport, 3 runs (4 atoms, 2 bands): from 4 s (234 irreducible k-points) to 10 s (1,547 irreducible k-points) on 4 vCPUs (AMD EPYC), summing to 18 s.", "Together these used 8.7 vCPU-minutes."]}}